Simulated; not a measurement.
{"formula": "CsInPo2", "space_group": "I4/mcm", "property": "band gap", "method": {"name": "HSE06, without phonons or spin–orbit coupling, but for the values that name the coupling", "program": "dft", "known_error": "We have no test against measurement on compounds of Po or At, and in our tests on 56 of Tl, Pb or Bi, HSE06 without spin–orbit coupling missed the measured gap by 0.5 eV on average, and was usually too wide."}, "notes": ["The change that spin–orbit coupling makes to the gap is from HSE06 made self-consistent with it.", "The gap with the coupling is the one to compare with measurement.", "In our tests on 16 gaps under 4 eV, HSE06 with the coupling was 0.2 eV narrower than measured on average, and it can be 1 eV narrower in an ionic crystal.", "Coordinates of k are in the reciprocal axes of the conventional cell.", "The remaining notes are on the crystal's structure and ground state.", "Nearly all the compounds of Po from which the hull is built are copies of like elements' compounds, so a missing competing phase is likelier than usual."], "values": {"band_gap_eV": 1.47, "gap_type": "indirect", "valence_top_at": "Γ", "conduction_bottom_at": "zone-boundary point k = (1, 0, 0)", "least_direct_gap_eV": 1.78, "least_direct_gap_at": "Γ", "band_gap_with_spin_orbit_eV": 0.73, "least_direct_gap_with_spin_orbit_eV": 1.0}, "structure": {"cell": {"a": 9.282, "c": 7.63}, "sites": [["Cs", "4a", 0, 0, 0.25], ["In", "4b", 0, 0.5, 0.25], ["Po", "8h", 0.1688, 0.6688, 0]], "relaxed_in": "r²SCAN+rVV10", "starting_structure": "a guess, made by putting other elements into another crystal's structure, with its cell estimated from like compounds, by learned potentials and a fit to DFT's volumes"}, "ground_state": {"method": "r²SCAN+rVV10", "program": "dft", "energy_above_hull_meV_per_atom": 0, "band_gap_eV": 1.11, "band_gap_with_spin_orbit_eV": 0.45, "magnetic_order": "none"}, "run_times": {"this_property": ["HSE06 single point with band energies, 2 runs (8 atoms): 17 s (3×3×3 k-mesh, bands at 1 k-point) and 68 s (45 k-points, bands at 6 k-points) on 16 vCPUs.", "HSE06+SOC single point with band energies (8 atoms, 3×3×3 k-mesh, bands at 1 k-point): 2.0 min on 32 vCPUs (AMD EPYC).", "Together these used 87 vCPU-minutes."]}}